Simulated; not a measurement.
{"reaction": "Ru(C2H5)Cp(CO)2 + HCl → Ru(C2H5)Cl(CO)2 + CpH", "what": "Protolysis in the gas: the Cl of HCl takes the place of Cp on Ru, and that leaves with its H.", "abbreviations": {"CpH": "cyclopentadiene, C5H6", "Cp": "cyclopentadienyl, C5H5"}, "about": "One reaction of two uncharged molecules in the gas. The first is a precursor for atomic layer or chemical vapour deposition, a fragment of one or the product of its earlier exchanges, and the other a co-reactant, etchant, by-product or radical that it may meet. Such reactions run where doses overlap, and are only analogues of those on a surface. The reaction was listed by rule, so the same pair may react faster in another way, and its molecules may never have been made. Each is taken as a monomer, though some, such as BH3 and many of Al's, dimerise. Formulas show which atoms are joined, and no multiple bonds.", "method": {"program": "PySCF 2.15.1, in Gaussian basis sets with density fitting. Elements beyond Kr have scalar-relativistic core potentials, and lighter ones no relativity.", "search": "The learned potential OrbMol-v2 searched each molecule's shapes, conformers and spins. It sought the path from random guesses with the bonds half made, and by drawing the free molecules together, and followed each saddle down on both sides. Isomers of one complex are taken to interconvert freely.", "structures": "The lowest few forms of each molecule and the lowest path's saddles were relaxed in ωB97X-D3(BJ), in def2-TZVP with def2-SVP on C and H. So were that path's intermediates, and the reactants' complex and the deepest one where the potential binds them by over 34 kJ/mol, in one whole spin. That functional also gave the harmonic vibrations (by finite differences), the dipoles, the Mayer bond orders and the Hirshfeld charges, whose free atoms are spherical, spin-restricted Hartree–Fock ones. A structure that is marked as repeated is ωB97X-V's instead, as are its vibrations.", "energies": "Single points on those structures in def2-TZVPD, with no counterpoise correction. ωB97M-V is the main method, and each molecule has the spin that is lowest in it. Open shells are unrestricted, and so is a singlet saddle, pair's complex or molecule with a partly filled d shell, where ωB97X-D3(BJ) finds that lower. Those states were tested for stability only in that functional, from which the others start. The d⁰ molecules of Cr, Ru and Os were tested too, unless a doubt says otherwise, but are taken as open shells only where all four functionals prefer that by 8 kJ/mol or more, since exact exchange favours it. Other singlet molecules are restricted and untested. r²SCAN has no exact exchange, and usually puts barriers too low. Spin–orbit coupling is left out, but for the levels of free O, OH and halogen atoms, which are from separate first-order PBE0 runs in our DFT code.", "thermal_terms": "Ideal gases at 1 bar, of rigid rotors with unscaled harmonic vibrations, each in one conformer. The entropy of modes under about 100 cm⁻¹ is damped by Grimme's formula. All the methods share these terms.", "rates": "Transition-state theory from the free reactants over each saddle, with Eckart's tunnelling. That is in series with their meeting, as hard spheres 5 Å across, and with the products' parting, by detailed balance with such a meeting (or for a single product, with its falling apart at kT/h). They're forward rates, in the limit of high pressure, with any complex in a steady state. An error of 10 kJ/mol changes one eightfold at 300 °C. The shared entropies' error can be tenfold too, and isn't in the spread."}, "known_errors": ["Against measurements on small molecules, ωB97M-V missed three of our five marks. Its reaction enthalpies are off by 7 kJ/mol on average (8%) in 27 cases with no transition metal, which passed, and by 20 (24%) in 14 with one, which missed. Its 16 rates of abstraction are off threefold on average, which passed. Its 12 other rates are off twentyfold, and their changes between like cases by 106%, which missed. The worst are its only two of transition metals: Ti(NMe2)4 with NH3 is ten million times too slow, for no known reason, and Fe(CO)4 with H2, which changes spin, 20,000 times too fast. Its 20 activation energies are off by 7 kJ/mol (42%), which missed. In that order CCSD(T), which lacks that Ti case, is off by 6%, 16%, elevenfold, eightfold and 21%. Four more cases have no calculated rate. Nearly all the rates are of silanes and germanes, and none is of Mo, W, Ru, Rh or Ir, nor of an exchange between centres, a silylation, an addition to an oxo or a transfer of O.", "In 47 random cases with a rate, most of them small, a separate search from other random starts gave one over ten times higher in 1 (2%), by 300,000 times, and over ten times lower in 2.", "DFT refines only the potential's lowest saddle for a stage, unless that fails. "], "molecules": {"Ru(C2H5)Cp(CO)2": {"spin": "singlet", "reacting_bonds": ["Ru–C 2.25 Å, order 0.38; summed over that group's 5 donor atoms, 1.82"], "charges_e": ["Ru +0.33"], "dipole_D": 2.94, "symmetry_number": 1}, "HCl": {"spin": "singlet", "reacting_bonds": ["H–Cl 1.28 Å, order 0.99"], "dipole_D": 1.26, "symmetry_number": 1}, "Ru(C2H5)Cl(CO)2": {"spin": "singlet", "reacting_bonds": ["Ru–Cl 2.32 Å, order 0.84"], "charges_e": ["Ru +0.35"], "dipole_D": 3.84, "symmetry_number": 1}, "CpH": {"spin": "singlet", "reacting_bonds": ["H–C 1.11 Å, order 0.92"], "dipole_D": 0.49, "symmetry_number": 2}}, "reaction_enthalpy_at_298_K_kJ_mol": {"ωB97M-V": 105.2, "PW6B95-D3(BJ)": 96.8, "PBE0-D3(BJ)": 95.7, "r²SCAN-D4": 89.2, "range": "16.0 kJ/mol, 17% of their mean size", "signs": "agree"}, "of_which_zero_point_kJ_mol": 5.3, "reaction_entropy_at_298_K_J_mol_K": 43.4, "ωB97M-V_reaction_free_energy_at_1_bar_kJ_mol": {"100 °C": 88.7, "200 °C": 84.2, "300 °C": 79.8, "400 °C": 75.5}, "paths": [{"whole_spin": "singlet", "tries": 184, "path": "The lowest found. A lower one may exist.", "stages": [{"repeated": "So it was repeated in ωB97X-V, which gave any structure and vibrations here.", "saddle_between": "the reactants' complex and the products' complex, by descents in DFT", "imaginary_mode_cm-1": "121i", "enthalpy_over_the_free_reactants_at_298_K_kJ_mol": {"ωB97M-V": 132.6, "PW6B95-D3(BJ)": 119.5, "PBE0-D3(BJ)": 109.5, "r²SCAN-D4": 101.4, "range": "31.2 kJ/mol, 27% of their mean size", "signs": "agree"}, "of_which_zero_point_kJ_mol": -2.3, "entropy_at_298_K_J_mol_K": -138.4, "parting": ["Ru–C 2.32 Å, order 0.36; summed over that group's 5 donor atoms, 1.04", "H–Cl 1.33 Å, order 0.82"], "forming": ["Ru–Cl 2.83 Å, order 0.26", "H–C 1.84 Å, order 0.12"], "charge_on_the_first_reactants_atoms_e": -0.05, "structure_Å": "Ru 0.00 0.00 0.00; C 2.04 0.16 0.47; H 2.44 1.17 0.26; H 2.09 0.02 1.56; C 2.92 -0.88 -0.22; H 2.59 -1.91 -0.01; H 2.95 -0.76 -1.31; H 3.96 -0.80 0.15; C -0.35 -2.47 1.45; H 0.50 -3.10 1.75; C -0.60 -1.15 1.92; H -0.10 -0.69 2.78; C -1.84 -0.72 1.33; H -2.41 0.17 1.60; C -2.28 -1.73 0.46; H -3.19 -1.70 -0.15; C -1.38 -2.84 0.57; H -1.52 -3.82 0.11; C 0.38 0.93 -1.58; O 0.62 1.53 -2.52; C -0.21 1.58 0.87; O -0.32 2.58 1.42; Cl 0.29 -2.05 -1.93; H -0.44 -2.64 -0.99"}], "lowest_complexes_found": [{"what": "the products' complex", "enthalpy_over_the_free_reactants_at_298_K_kJ_mol": {"ωB97M-V": 19.0, "PW6B95-D3(BJ)": 22.8, "PBE0-D3(BJ)": 16.2, "r²SCAN-D4": 7.7, "range": "15.1 kJ/mol, 92% of their mean size", "signs": "agree"}, "entropy_at_298_K_J_mol_K": -147.0, "parting": ["Ru–C 2.36 Å, order 0.40; summed over that group's 5 donor atoms, 0.75", "H–Cl 2.77 Å, order 0.00"], "forming": ["Ru–Cl 2.38 Å, order 0.82", "H–C 1.10 Å, order 0.91"], "charge_on_the_first_reactants_atoms_e": 0.29}]}], "rates": {"°C": [100, 200, 300, 400], "log10_rate_constant_cm3_per_molecule_and_s": {"ωB97M-V": [-32.2, -28.2, -25.5, -23.6], "PW6B95-D3(BJ)": [-30.4, -26.7, -24.3, -22.6], "PBE0-D3(BJ)": [-29.0, -25.6, -23.4, -21.8], "r²SCAN-D4": [-27.9, -24.7, -22.6, -21.1], "range": [4.3, 3.5, 2.9, 2.5]}, "ωB97M-V_log10_chance_per_collision": [-22.8, -18.8, -16.2, -14.3], "ωB97M-V_limited_at_300_°C_by": "a saddle", "ωB97M-V_tunnelling_factor_at_the_highest_saddle": [1.0, 1.0, 1.0, 1.0]}, "doubts": ["Some of these results are doubtful; see the notes after them."], "notes_on_the_results": {"doubts": ["On the potential the singlet saddle's descent towards the reactants stops in a strained form, about 127 kJ/mol over them. The way between the two wasn't sought, so the barrier may be higher.", "DFT didn't confirm the potential's lowest saddle for a stage of the singlet path, so the one given is from its next, which was up to 39 kJ/mol higher."]}, "run_times": ["search over shapes, conformers and spins, with the learned potential OrbMol-v2, 4 runs (2 to 22 atoms): 10 to 219 s each on 4 vCPUs (AMD EPYC).", "ωB97X-D3(BJ) relaxations and vibrations, and single points in four functionals, in PySCF, 2 runs (13 to 22 atoms): 989 to 4,046 s each on 8 vCPUs (AMD EPYC).", "ωB97X-D3(BJ) relaxations and vibrations, and single points in four functionals, in PySCF, 2 runs (2 to 11 atoms): 8 to 154 s each on 4 vCPUs (AMD EPYC).", "search for a reaction's path, with the learned potential OrbMol-v2, 2 runs (24 atoms): 1,418 to 1,699 s each on 16 vCPUs (AMD EPYC).", "ωB97X-D3(BJ) saddle search and vibrations, and single points in four functionals, in PySCF (24 atoms): 5,511 s on 16 vCPUs (AMD EPYC).", "ωB97X-V saddle search and vibrations, and single points in four functionals, in PySCF (24 atoms): 21,409 s on 32 vCPUs (AMD EPYC).", "ωB97X-D3(BJ) relaxation of a complex, its vibrations, and single points in four functionals, in PySCF (24 atoms): 3,544 s on 16 vCPUs (AMD EPYC)."]}